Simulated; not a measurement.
{"material": "Pm-3m LaAlO₃(110) on I-42d CuAlSe₂(110)", "family": "junctions of semiconductors and insulators", "design": {"substrate": "CuAlSe2", "film": "LaAlO3 Pm-3m", "fit": 1}, "method": "One abrupt interface between two stoichiometric slabs in vacuum, at 0 K, with the film strained to the substrate. Indices are on the axes of each space group's standard setting. Each crystal was relaxed beforehand in r²SCAN+rVV10 in VASP. The learned potential PET-MAD ranked its faces and endings, and with D3 chose the arrangement, and but for magnetic metals and some other magnets set the film's thinning and inner displacements and each slab's far face, which DFT holds as they are. r²SCAN+rVV10 in our DFT code (PAW, 480 eV, dipole correction) relaxed up to 6 Å on each side of the interface, and the same atoms of each slab alone, for up to three pairs of endings. The values are those of the pair with the highest work of separation less the cost of its two cuts, which is the potential's less what the bare slabs gain in DFT. Band edges are those of the unstrained bulk crystals in HSE06, plus any spin–orbit shift from r²SCAN in VASP, lined up by the atoms' potentials in each slab's middle, and followed to the interface along any field there.", "check_against_measurements": {"summary": "The valence offsets were compared with published measurements on 103 pairs, whatever face was measured, and the conduction offsets on 40, many of them derived from measured gaps. They were 0.91 and 0.93 eV off (root mean square). Half of the valence offsets were within 0.38 eV, but 19 missed by over 1 eV, and the worst by 3.9 eV. Sorted afterwards, those with a face that is said to be made neutral by a partly filled plane, or with a warning of a field, did no better than predicting no change, and those with a gap of over 6 eV were about 1.2 eV off. The work and the dipole are unchecked. About a fifth of the library was added after this comparison: most of its magnets, ordered alloys and semimetals, every crystal of over 24 atoms, and those with Pr, Nd or a noble gas.", "properties": {"valence offset": {"bar": "missed, with a mean error in a change of 0.92 eV, against a bar of 0.35 and 1.76 for predicting no change", "least_change_taken_as_resolved": "0.95 eV"}, "conduction offset": {"bar": "missed, with a mean error in a change of 0.70 eV, against a bar of 0.35 and 1.42 for predicting no change", "least_change_taken_as_resolved": "0.95 eV"}}}, "known_limit": "Our DFT code often warns that a k-mesh, which is shifted off Γ, lacks the crystal's symmetry. For 107 bulk crystals with that warning, the HSE06 gaps were within 0.1 eV of VASP's. Its effect on the slabs is untested.", "warnings": ["Nothing tests how far the two crystals would react in time, or whether this interface could be grown. Other faces, endings or oxygen contents can give very different values."], "caution": "Some of these results are doubtful; see the notes after them.", "substrate": {"formula": "CuAlSe2", "space_group": "I-42d", "lattice_lengths_A": [5.575, 5.575, 11.013], "face": "(110)", "cells_in_the_ending": 1, "outer_planes_before_relaxing": "CuAlSe₂, CuAlSe₂ at 2.0 Å", "on_the_relaxed_bare_face": "each element's outermost atom lies at a depth of 0.0 Å for Se, 1.0 Å for Cu and 1.1 Å for Al", "hse06_gap_eV": 2.31, "r2scan_rvv10_gap_without_spin_orbit_coupling_eV": 1.52, "spin_orbit_coupling_included": true, "bare_ionisation_energy_eV": 6.0, "bare_electron_affinity_eV": 3.69}, "film": {"formula": "LaAlO3", "space_group": "Pm-3m", "lattice_lengths_A": [3.775, 3.775, 3.775], "face": "(110)", "cells_in_the_ending": 1, "outer_planes_before_relaxing": "O, LaAlO at 1.3 Å, O₂ at 2.7 Å (the cut goes through a plane of O₂, and leaves it partly filled, with O)", "on_the_relaxed_bare_face": "each element's outermost atom lies at a depth of 0.0 Å for O, 0.9 Å for La and 1.1 Å for Al", "note": "The lattice lengths are the unstrained crystal's, and the bare levels the strained film's.", "hse06_gap_eV": 4.87, "r2scan_rvv10_gap_without_spin_orbit_coupling_eV": 4.0, "spin_orbit_coupling_included": true, "bare_ionisation_energy_eV": 7.25, "bare_electron_affinity_eV": 2.38}, "fit": "2 cells of LaAlO₃(110) on 1 of CuAlSe₂(110), with [1-1-1] along [1-11], in 43.4 Å² and 118 atoms; the film is strained by +4.4% and +3.1% in the plane and −1.7% along its normal", "values": {"valence_offset_eV": -3.11, "conduction_offset_eV": -0.55, "work_of_separation_J_per_m2": 1.6, "shortest_distance_across_A": 1.77, "interface_dipole_eV": -1.87, "alignment": "staggered (type II), with the lower conduction edge in LaAlO₃ and the higher valence edge in CuAlSe₂"}, "standard_errors": {}, "definitions": {"valence_offset_eV": "The film's valence edge less the substrate's.", "conduction_offset_eV": "The film's conduction edge less the substrate's.", "work_of_separation_J_per_m2": "The energy to part the interface into two relaxed slabs, with the film still strained.", "shortest_distance_across_A": "The shortest distance between an atom of the substrate and one of the film.", "interface_dipole_eV": "How far joining raises the film's levels against the substrate's, from where a common vacuum level puts them."}, "search": ["the learned potential PET-MAD, with D3's dispersion, relaxed 32 placings, and has a work of separation of 1.65 J/m² for this one", "CuAlSe₂ ends, before relaxing and in one cell of its face, in CuAlSe₂, CuAlSe₂ at 2.0 Å", "LaAlO₃ ends, before relaxing and in one cell of its face, in O, LaAlO at 1.3 Å, O₂ at 2.7 Å (the cut goes through a plane of O₂, and leaves it partly filled, with O)"], "other_endings": [], "bonding": "shortest distance across 1.77 Å (O–Al, the film's atom first); contacts within 1.17 times their covalent radii and 0.7 Å of both atoms' shortest: O–Al 2.3 per nm² at 1.77 Å, O–Cu 2.3 per nm² at 2.04 Å, La–Se 4.6 per nm² at 3.07–3.17 Å", "structure": {"cell_A": [[6.772, 0.0, 0.0], [-2.182, 6.411, 0.0], [0.0, 0.0, 56.0]], "symbols": "Se Cu Al Se Se Cu Al Se Se Cu Al Se Se Cu Al Se Se Cu Al Se Se Cu Al Se Se Cu Al Se Se Cu Al Se Se Cu Al Se Se Cu Al Se Se Cu Al Se Se Cu Al Se O La Al O O O La Al O O O La Al O O O La Al O O O La Al O O O La Al O O O La Al O O O La Al O O O La Al O O O La Al O O O La Al O O O La Al O O O La Al O O O La Al O O", "substrate_atoms": 48, "positions_from_the_learned_potential_A": [[3.43, 2.43, 7.25], [5.29, 3.4, 8.26], [3.07, 0.43, 8.29], [-1.09, 5.7, 7.65], [2.34, 5.48, 9.59], [2.54, 2.91, 9.4], [4.54, 6.4, 9.6], [0.11, 2.39, 9.66], [-1.07, 5.61, 11.58], [1.21, 6.39, 11.51], [-1.06, 3.22, 11.57], [3.46, 2.4, 11.59], [0.03, 2.41, 13.54], [6.77, 0.0, 13.54], [2.3, 3.21, 13.54], [2.32, 5.6, 13.55], [3.41, 2.4, 15.51], [5.68, 3.21, 15.52], [3.39, 0.0, 15.52], [-1.06, 5.62, 15.52], [2.33, 5.62, 17.48], [2.3, 3.21, 17.49], [6.77, 0.0, 17.49], [0.02, 2.4, 17.49], [-1.07, 5.6, 19.45], [3.39, 0.0, 19.46], [5.68, 3.21, 19.46], [3.42, 2.41, 19.47], [0.03, 2.41, 21.42], [6.77, 0.0, 21.43], [2.3, 3.21, 21.43], [2.32, 5.6, 21.44], [3.41, 2.4, 23.39], [5.68, 3.21, 23.4], [3.39, 0.0, 23.4], [-1.06, 5.62, 23.41], [2.33, 5.61, 25.35], [2.29, 3.2, 25.38], [4.59, 6.4, 25.39], [0.03, 2.39, 25.36], [-1.07, 5.6, 27.34], [1.22, 6.36, 27.36], [-1.09, 3.21, 27.33], [3.44, 2.38, 27.31], [0.05, 2.39, 29.27], [4.54, 6.32, 29.39], [2.35, 3.25, 29.26], [2.25, 5.62, 29.36], [-1.0, 5.52, 48.75], [3.11, 0.16, 47.83], [4.59, 6.37, 47.64], [1.03, 1.65, 47.68], [5.43, 0.92, 46.72], [-1.3, 5.73, 46.2], [1.0, 1.67, 45.12], [-0.05, 4.84, 45.15], [3.32, 0.01, 45.15], [-1.06, 5.56, 43.7], [5.63, 0.77, 43.94], [5.57, 3.24, 42.51], [6.66, 0.03, 42.51], [1.04, 1.64, 42.51], [5.55, 0.84, 41.2], [-1.17, 5.64, 41.2], [1.04, 1.64, 39.89], [4.43, 1.64, 39.89], [5.57, 3.24, 39.89], [-1.17, 5.64, 38.58], [5.55, 0.84, 38.58], [5.57, 3.24, 37.26], [6.66, 0.03, 37.26], [1.04, 1.64, 37.26], [5.63, 0.79, 35.82], [-1.1, 5.57, 36.05], [1.05, 1.62, 34.7], [4.41, 1.63, 34.59], [5.58, 3.24, 34.59], [-1.3, 5.78, 33.55], [5.32, 0.97, 32.99], [5.42, 3.41, 31.95], [6.65, 0.02, 32.17], [0.99, 1.68, 32.24], [-1.17, 5.64, 30.98], [3.48, 2.32, 48.75], [5.4, 3.37, 47.83], [2.29, 3.17, 47.64], [3.32, 4.85, 47.68], [0.95, 4.12, 46.72], [3.18, 2.53, 46.2], [3.29, 4.88, 45.12], [4.42, 1.64, 45.15], [5.61, 3.21, 45.15], [3.42, 2.36, 43.7], [1.16, 3.98, 43.94], [3.28, 0.03, 42.51], [2.19, 3.24, 42.51], [3.34, 4.84, 42.51], [1.07, 4.04, 41.2], [3.31, 2.44, 41.2], [3.34, 4.84, 39.89], [-0.05, 4.84, 39.89], [3.28, 0.03, 39.89], [3.31, 2.44, 38.58], [1.07, 4.04, 38.58], [3.28, 0.03, 37.26], [2.19, 3.24, 37.26], [3.34, 4.84, 37.26], [1.14, 3.98, 35.82], [3.38, 2.4, 36.01], [3.38, 4.83, 34.72], [-0.06, 4.86, 34.62], [3.29, 0.02, 34.65], [3.19, 2.47, 33.45], [0.84, 4.24, 32.98], [3.02, 0.17, 31.92], [2.18, 3.27, 32.21], [3.36, 4.82, 32.3], [3.05, 2.62, 30.74]], "relaxed_positions_A": [[3.43, 2.43, 7.25], [5.29, 3.4, 8.26], [3.07, 0.43, 8.29], [-1.09, 5.7, 7.65], [2.34, 5.48, 9.59], [2.54, 2.91, 9.4], [4.54, 6.4, 9.6], [0.11, 2.39, 9.66], [-1.07, 5.61, 11.58], [1.21, 6.39, 11.51], [-1.06, 3.22, 11.57], [3.46, 2.4, 11.59], [0.03, 2.41, 13.54], [6.77, 0.0, 13.54], [2.3, 3.21, 13.54], [2.32, 5.6, 13.55], [3.41, 2.4, 15.51], [5.68, 3.21, 15.52], [3.39, 0.0, 15.52], [-1.06, 5.62, 15.52], [2.33, 5.62, 17.48], [2.3, 3.21, 17.49], [6.77, 0.0, 17.49], [0.02, 2.4, 17.49], [-1.07, 5.6, 19.45], [3.39, 0.0, 19.46], [5.68, 3.21, 19.46], [3.42, 2.41, 19.47], [0.03, 2.41, 21.42], [6.77, 0.0, 21.43], [2.3, 3.21, 21.43], [2.32, 5.6, 21.44], [3.41, 2.4, 23.39], [5.68, 3.21, 23.4], [3.39, 0.0, 23.4], [-1.06, 5.62, 23.41], [2.32, 5.61, 25.36], [2.3, 3.21, 25.37], [4.59, 6.4, 25.38], [0.04, 2.39, 25.36], [-1.09, 5.6, 27.36], [1.21, 6.35, 27.37], [-1.08, 3.2, 27.31], [3.44, 2.36, 27.31], [0.06, 2.4, 29.28], [4.53, 6.34, 29.4], [2.38, 3.23, 29.25], [2.25, 5.6, 29.37], [-1.01, 5.54, 48.75], [3.09, 0.18, 47.83], [4.57, 6.39, 47.64], [1.01, 1.67, 47.68], [5.41, 0.94, 46.72], [-1.31, 5.75, 46.21], [0.98, 1.69, 45.13], [-0.07, 4.86, 45.15], [3.3, 0.03, 45.16], [-1.07, 5.58, 43.71], [5.62, 0.79, 43.94], [5.56, 3.26, 42.52], [6.65, 0.05, 42.52], [1.03, 1.66, 42.52], [5.53, 0.86, 41.21], [-1.19, 5.66, 41.21], [1.03, 1.66, 39.89], [4.41, 1.66, 39.89], [5.56, 3.26, 39.89], [-1.19, 5.66, 38.58], [5.53, 0.86, 38.58], [5.56, 3.26, 37.27], [6.65, 0.05, 37.27], [1.03, 1.66, 37.27], [5.62, 0.81, 35.83], [-1.1, 5.58, 36.07], [1.01, 1.66, 34.68], [4.39, 1.65, 34.59], [5.57, 3.25, 34.6], [-1.32, 5.81, 33.57], [5.3, 0.98, 33.0], [5.42, 3.41, 31.93], [6.64, 0.02, 32.17], [0.97, 1.71, 32.24], [-1.17, 5.65, 30.99], [3.46, 2.34, 48.75], [5.39, 3.39, 47.83], [2.28, 3.19, 47.64], [3.31, 4.87, 47.68], [0.93, 4.14, 46.72], [3.16, 2.55, 46.21], [3.28, 4.9, 45.13], [4.41, 1.66, 45.15], [5.59, 3.23, 45.16], [3.4, 2.38, 43.71], [1.14, 4.0, 43.94], [3.26, 0.05, 42.52], [2.17, 3.26, 42.52], [3.32, 4.86, 42.52], [1.05, 4.06, 41.21], [3.29, 2.46, 41.21], [3.32, 4.86, 39.89], [-0.07, 4.86, 39.89], [3.26, 0.05, 39.89], [3.29, 2.46, 38.58], [1.05, 4.06, 38.58], [3.26, 0.05, 37.27], [2.17, 3.26, 37.27], [3.32, 4.86, 37.27], [1.13, 4.0, 35.83], [3.38, 2.42, 36.03], [3.34, 4.87, 34.7], [-0.08, 4.89, 34.62], [3.28, 0.04, 34.67], [3.16, 2.5, 33.47], [0.83, 4.26, 32.99], [3.01, 0.2, 31.89], [2.18, 3.29, 32.2], [3.36, 4.82, 32.3], [3.07, 2.62, 30.76]], "largest_force_eV_per_A": 0.033}, "notes_on_the_results": {"warnings": ["In the slab of LaAlO₃, the elements' potentials have shifted from the bulk's by amounts that differ by 0.29 eV, and their mean places its edges.", "LaAlO₃'s bare levels, and so the dipole, are those of its partly filled plane, and may be far from a real surface's. So may the line-up, where the crystals hardly bond."]}, "run_times": ["structure search with the learned potential PET-MAD and D3 (118 atoms): 236 s on 16 vCPUs (Intel Xeon).", "r²SCAN+rVV10 potentials and edges of a bulk crystal in our DFT code, 2 runs (5 to 8 atoms): 4 to 7 s each on 16 vCPUs (AMD EPYC).", "HSE06 band edges of a bulk crystal in our DFT code, 2 runs (5 to 8 atoms): 5 to 10 s each on 16 vCPUs (AMD EPYC).", "r²SCAN+rVV10 relaxation of a slab in our DFT code, 3 runs (48 to 118 atoms): 88 to 719 s each on 16 vCPUs (AMD EPYC).", "r²SCAN+rVV10 single point of a slab in our DFT code, 3 runs (48 to 118 atoms): 51 to 471 s each on 16 vCPUs (AMD EPYC, Intel Xeon)."]}